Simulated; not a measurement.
{"material": "P6₃/mmc Co(10-10) on P-3m1 AgScSe₂(10-12)", "family": "metals on semiconductors and insulators", "design": {"substrate": "AgScSe2", "film": "Co", "fit": 1}, "method": "One abrupt interface between two stoichiometric slabs in vacuum, at 0 K, with the film strained to the substrate. Indices are on the axes of each space group's standard setting. Each crystal was relaxed beforehand in r²SCAN+rVV10 in VASP. The learned potential PET-MAD ranked its faces and endings, and with D3 chose the arrangement, and but for magnetic metals and some other magnets set the film's thinning and inner displacements and each slab's far face, which DFT holds as they are. r²SCAN+rVV10 in our DFT code (PAW, 480 eV, dipole correction) relaxed up to 6 Å on each side of the interface, and the same atoms of each slab alone, for up to three pairs of endings. The values are those of the pair with the highest work of separation less the cost of its two cuts, which is the potential's less what the bare slabs gain in DFT. Band edges are those of the unstrained bulk crystals in HSE06, plus any spin–orbit shift from r²SCAN in VASP, lined up by the atoms' potentials in each slab's middle, and followed to the interface along any field there.", "check_against_measurements": {"summary": "The barriers were compared with published measurements on 249 pairs, whatever face was measured and with a pair's two barriers related by its measured gap, and were 0.45 eV off for electrons and 0.53 for holes (root mean square), with the largest misses on wide gaps. Their differences between two substrates under one metal beat predicting none, though for electrons only narrowly without the gaps of over 5 eV, but those between two metals on one substrate didn't: they were 0.44 eV off against 0.38, though 70% of those measured at 0.2 eV or more had the right sign. The works were compared with those of 62 pairs, mostly from liquid drops on ceramics or glass and then raised by 28% (the median by which the solid metals' calculated surface energies exceed their liquids' measured surface tensions), and were 0.76 J/m² too high on average, most of all on nitrides, SiC and diamond, and their differences were worse than predicting none (1.04 against 0.54 J/m²). The dipole is unchecked. Where two metals' barriers were calculated to differ by 0.65 eV or more, the measured difference was typically a third of that, so a ranking of metals is the calculation's, and may not hold in real contacts. The 25 electron barriers that were calculated at 0.6 eV or less, with 1.5 eV or more for holes, were 0.5 eV too low on average. About a fifth of the library was added after this comparison: most of its magnets, ordered alloys and semimetals, every crystal of over 24 atoms, and those with Pr, Nd or a noble gas. Eleven electron barriers with those metals, seven of them Cr's, were then 0.77 eV off, or 0.43 without Cr on BN, which was 2.2 eV too low. Three more were stopped unfinished.", "properties": {"electron barrier": {"bar": "missed, with an error in a change of substrate of 0.63 eV, against a bar of 0.40 and 1.31 for predicting no change", "least_change_taken_as_resolved": "0.65 eV"}, "hole barrier": {"bar": "missed, with an error in a change of substrate of 0.80 eV, against a bar of 0.40 and 1.71 for predicting no change", "least_change_taken_as_resolved": "0.8 eV"}}, "failed": {"a barrier's change between two metals on one substrate": "an error of 0.44 eV, against a bar of 0.40 and 0.38 for predicting no change", "work of separation": "an error in a change of 1.04 J/m², against a bar of 0.45 and 0.54 for predicting no change"}}, "known_limit": "Against measurements of liquid metals on crystals with a gap, this method's works of separation did worse than predicting no change. They are those of ideal, clean faces, and can be many times the measured ones, above all on diamond, SiC and nitrides.", "warnings": ["Nothing tests how far the two crystals would react in time, or whether this interface could be grown. Other faces, endings or oxygen contents can give very different values."], "caution": "Some of these results are doubtful; see the notes after them.", "substrate": {"formula": "AgScSe2", "space_group": "P-3m1", "lattice_lengths_A": [3.885, 3.885, 6.591], "face": "(10-12)", "cells_in_the_ending": 1, "outer_planes_before_relaxing": "Se, AgSc at 0.3 Å, Se at 0.6 Å, Se at 2.4 Å", "on_the_relaxed_bare_face": "each element's outermost atom lies at a depth of 0.0 Å for Se, 0.4 Å for Sc and 0.8 Å for Ag", "hse06_gap_eV": 1.35, "r2scan_rvv10_gap_without_spin_orbit_coupling_eV": 0.91, "spin_orbit_coupling_included": true, "bare_ionisation_energy_eV": 5.36, "bare_electron_affinity_eV": 4.01}, "film": {"formula": "Co", "space_group": "P6_3/mmc", "lattice_lengths_A": [2.466, 2.466, 4.003], "face": "(10-10)", "cells_in_the_ending": 1, "outer_planes_before_relaxing": "Co, Co at 0.7 Å, Co at 2.1 Å, Co at 2.8 Å", "note": "The lattice lengths are the unstrained crystal's, and the bare levels the strained film's.", "bare_work_function_eV": 4.84}, "fit": "4 cells of Co(10-10) on 1 of AgScSe₂(10-12), with [0001] along [1-210], in 36.6 Å² and 88 atoms; the film is strained by −2.9% and −4.5% in the plane and +4.1% along its normal", "values": {"electron_barrier_eV": 0.6, "hole_barrier_eV": 0.75, "work_of_separation_J_per_m2": 2.16, "shortest_distance_across_A": 2.3, "interface_dipole_eV": 0.23}, "standard_errors": {}, "definitions": {"electron_barrier_eV": "The substrate's conduction edge less the Fermi level.", "hole_barrier_eV": "The Fermi level less the substrate's valence edge.", "work_of_separation_J_per_m2": "The energy to part the interface into two relaxed slabs, with the film still strained.", "shortest_distance_across_A": "The shortest distance between an atom of the substrate and one of the film.", "interface_dipole_eV": "How far joining raises the film's levels against the substrate's, from where a common vacuum level puts them."}, "search": ["the learned potential PET-MAD, with D3's dispersion, relaxed 32 placings, and has a work of separation of 2.48 J/m² for this one", "AgScSe₂ ends, before relaxing and in one cell of its face, in Se, AgSc at 0.3 Å, Se at 0.6 Å, Se at 2.4 Å", "Co ends, before relaxing and in one cell of its face, in Co, Co at 0.7 Å, Co at 2.1 Å, Co at 2.8 Å", "the potential has no spin, and was given Ni in place of Co", "in the search, ferromagnetic Co kept its bulk's structure throughout"], "other_endings": [], "bonding": "shortest distance across 2.30 Å (Co–Se, the film's atom first); contacts within 1.17 times their covalent radii and 0.7 Å of both atoms' shortest: Co–Se 10.9 per nm² at 2.30–2.61 Å, Co–Ag 13.7 per nm² at 2.56–2.85 Å, Co–Sc 8.2 per nm² at 2.86–3.05 Å", "structure": {"cell_A": [[3.885, 0.0, 0.0], [0.0, 9.419, 0.0], [0.0, 0.0, 50.4]], "symbols": "Se Ag Sc Se Se Ag Sc Se Se Ag Sc Se Se Ag Sc Se Se Ag Sc Se Se Ag Sc Se Se Ag Sc Se Se Ag Sc Se Se Ag Sc Se Se Ag Sc Se Co Co Co Co Co Co Co Co Co Co Co Co Co Co Co Co Co Co Co Co Co Co Co Co Co Co Co Co Co Co Co Co Co Co Co Co Co Co Co Co Co Co Co Co Co Co Co Co", "substrate_atoms": 40, "positions_from_the_learned_potential_A": [[1.94, 3.78, 7.47], [1.94, 6.94, 8.16], [3.88, 1.99, 7.93], [1.94, 0.11, 7.83], [3.88, 6.16, 9.85], [3.88, 9.02, 9.97], [1.94, 4.29, 10.09], [0.0, 2.42, 10.49], [1.94, 8.6, 12.17], [1.94, 2.01, 12.49], [0.0, 6.72, 12.49], [1.94, 4.85, 12.8], [3.89, 1.58, 14.53], [0.0, 4.42, 14.84], [1.94, 9.13, 14.84], [0.0, 7.25, 15.16], [1.94, 3.99, 16.88], [1.94, 6.82, 17.2], [0.0, 2.11, 17.2], [1.94, 0.23, 17.51], [3.89, 6.39, 19.24], [-0.0, 9.22, 19.55], [1.94, 4.51, 19.55], [0.0, 2.64, 19.86], [1.94, 8.8, 21.59], [1.94, 2.21, 21.9], [-0.0, 6.92, 21.9], [1.94, 5.04, 22.22], [3.89, 1.78, 23.95], [-0.0, 4.61, 24.26], [1.94, 9.32, 24.26], [3.88, 7.45, 24.59], [1.95, 4.26, 26.4], [1.92, 7.02, 26.73], [3.88, 2.34, 26.52], [1.94, 0.48, 26.85], [3.87, 6.73, 28.89], [1.94, 9.18, 29.33], [1.94, 4.7, 29.21], [0.0, 2.62, 29.12], [1.94, 3.66, 42.93], [3.88, 2.48, 42.19], [1.94, 4.84, 40.71], [3.88, 3.66, 39.96], [1.94, 3.66, 38.48], [3.88, 2.48, 37.74], [1.94, 4.84, 36.26], [3.88, 3.66, 35.52], [1.94, 3.66, 34.04], [3.88, 2.48, 33.29], [1.94, 4.84, 31.81], [3.88, 3.66, 31.07], [1.94, 6.01, 42.93], [3.88, 4.84, 42.19], [1.94, 7.19, 40.71], [3.88, 6.01, 39.96], [1.94, 6.01, 38.48], [3.88, 4.84, 37.74], [1.94, 7.19, 36.26], [3.88, 6.01, 35.52], [1.94, 6.01, 34.04], [3.88, 4.84, 33.29], [1.94, 7.19, 31.81], [3.88, 6.01, 31.07], [1.94, 8.37, 42.93], [3.88, 7.19, 42.19], [1.94, 0.13, 40.71], [3.88, 8.37, 39.96], [1.94, 8.37, 38.48], [3.88, 7.19, 37.74], [1.94, 0.13, 36.26], [3.88, 8.37, 35.52], [1.94, 8.37, 34.04], [3.88, 7.19, 33.29], [1.94, 0.13, 31.81], [3.88, 8.37, 31.07], [1.94, 1.3, 42.93], [3.88, 0.13, 42.19], [1.94, 2.48, 40.71], [3.88, 1.3, 39.96], [1.94, 1.3, 38.48], [3.88, 0.13, 37.74], [1.94, 2.48, 36.26], [3.88, 1.3, 35.52], [1.94, 1.3, 34.04], [3.88, 0.13, 33.29], [1.94, 2.48, 31.81], [3.88, 1.3, 31.07]], "relaxed_positions_A": [[1.94, 3.78, 7.47], [1.94, 6.94, 8.16], [3.88, 1.99, 7.93], [1.94, 0.11, 7.83], [3.88, 6.16, 9.85], [3.88, 9.02, 9.97], [1.94, 4.29, 10.09], [0.0, 2.42, 10.49], [1.94, 8.6, 12.17], [1.94, 2.01, 12.49], [0.0, 6.72, 12.49], [1.94, 4.85, 12.8], [3.89, 1.58, 14.53], [0.0, 4.42, 14.84], [1.94, 9.13, 14.84], [0.0, 7.25, 15.16], [1.94, 3.99, 16.88], [1.94, 6.82, 17.2], [0.0, 2.11, 17.2], [1.94, 0.23, 17.51], [3.89, 6.39, 19.24], [0.0, 9.22, 19.55], [1.94, 4.51, 19.55], [0.0, 2.64, 19.86], [1.94, 8.8, 21.59], [1.94, 2.21, 21.9], [0.0, 6.92, 21.9], [1.94, 5.04, 22.22], [3.89, 1.78, 23.95], [0.0, 4.61, 24.26], [1.94, 9.32, 24.26], [3.88, 7.45, 24.59], [1.94, 4.3, 26.34], [1.93, 7.09, 26.74], [3.89, 2.37, 26.5], [1.94, 0.52, 26.84], [3.88, 6.76, 28.86], [1.94, 9.36, 29.37], [1.94, 4.73, 29.09], [-0.0, 2.74, 29.1], [1.94, 3.66, 42.92], [3.88, 2.48, 42.18], [1.94, 4.83, 40.69], [3.88, 3.66, 39.95], [1.94, 3.66, 38.47], [3.88, 2.48, 37.73], [1.94, 4.83, 36.3], [3.88, 3.65, 35.51], [1.94, 3.63, 34.12], [3.88, 2.46, 33.29], [1.94, 4.81, 31.95], [3.88, 3.65, 31.21], [1.94, 6.01, 42.92], [3.88, 4.83, 42.18], [1.94, 7.19, 40.69], [3.88, 6.01, 39.95], [1.94, 6.01, 38.47], [3.88, 4.83, 37.73], [1.94, 7.18, 36.31], [3.88, 6.02, 35.5], [1.94, 6.01, 34.1], [3.88, 4.83, 33.35], [1.94, 7.15, 31.85], [3.88, 5.94, 31.11], [1.94, 8.37, 42.92], [3.88, 7.19, 42.18], [1.94, 0.12, 40.69], [3.88, 8.37, 39.95], [1.94, 8.37, 38.47], [3.88, 7.19, 37.73], [1.94, 0.11, 36.3], [3.88, 8.36, 35.49], [1.94, 8.34, 34.11], [3.88, 7.18, 33.22], [1.94, 0.08, 31.93], [3.88, 8.32, 30.96], [1.94, 1.3, 42.92], [3.88, 0.12, 42.18], [1.94, 2.48, 40.69], [3.88, 1.3, 39.95], [1.94, 1.3, 38.47], [3.88, 0.12, 37.73], [1.94, 2.47, 36.31], [3.88, 1.3, 35.51], [1.94, 1.27, 34.13], [3.88, 0.11, 33.31], [1.94, 2.44, 31.92], [3.88, 1.22, 31.03]], "largest_force_eV_per_A": 0.065}, "notes_on_the_results": {"warnings": ["The joined cell has rearranged, moving an atom of Ag in AgScSe₂ by 2.0 Å, and another search could end elsewhere."]}, "run_times": ["structure search with the learned potential PET-MAD and D3 (88 atoms): 89 s on 16 vCPUs (Intel Xeon).", "r²SCAN+rVV10 potentials and edges of a bulk crystal in our DFT code (4 atoms): 3 s on 16 vCPUs (AMD EPYC).", "HSE06 band edges of a bulk crystal in our DFT code (4 atoms): 14 s on 16 vCPUs (AMD EPYC).", "r²SCAN+rVV10 relaxation of a slab in our DFT code, 3 runs (40 to 88 atoms): 49 to 1,042 s each on 16 vCPUs (Intel Xeon).", "r²SCAN+rVV10 single point of a slab in our DFT code (88 atoms): 309 s on 60 vCPUs (AMD EPYC).", "r²SCAN+rVV10 single point of a slab in our DFT code, 2 runs (40 to 48 atoms): 51 to 75 s each on 16 vCPUs (Intel Xeon)."]}